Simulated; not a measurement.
{"formula": "RaZn2Si2O7", "space_group": "Cmcm", "property": "effective masses", "method": {"name": "r²SCAN without spin–orbit coupling or phonons, as the bare bands' conductivity masses, averaged over each edge's carriers at 300 K", "program": "The DFT code and BoltzTraP2 26.3.1", "known_error": "In our tests against HSE06 with spin–orbit coupling, r²SCAN's mean masses were 8% off for the electrons of 12 semiconductors and 13% off for the holes of nine, which were mostly too light."}, "notes": ["A carrier's mass is the harmonic mean over directions.", "The distance to the next band is the least at one k-point, among the states within 0.1 eV of the edge.", "Coordinates of k are in the reciprocal axes of the conventional cell.", "The remaining notes are on the crystal's structure and ground state.", "Nearly all the compounds of Ra from which the hull is built are copies of like elements' compounds, so a missing competing phase is likelier than usual.", "The gap in r²SCAN is typically 20 to 30% too narrow, by our tests."], "values": {"electron_mass_mₑ": 0.4, "electron_masses_by_direction_mₑ": {"along c": 0.39, "along b": 0.39, "along a": 0.42}, "electron_density_of_states_mass_mₑ": 0.39, "effective_density_of_conduction_states_at_300_K_per_cm3": 6.2e+18, "conduction_bottom_at": "Γ", "distance_to_the_next_conduction_band_eV": 2.24, "hole_mass_mₑ": 2.7, "hole_masses_by_direction_mₑ": {"along c": 1.4, "along b": 4.5, "along a": 4.8}, "hole_density_of_states_mass_mₑ": 2.9, "effective_density_of_valence_states_at_300_K_per_cm3": 1.3e+20, "valence_top_at": "zone-boundary point k = (1, 0, 0)", "distance_to_the_next_valence_band_eV": 0.2}, "structure": {"cell": {"a": 13, "b": 7.815, "c": 6.762}, "sites": [["Ra", "4c", 0, 0.2595, 0.25], ["Zn", "8e", 0.2291, 0, 0], ["Si", "8g", 0.1194, 0.7064, 0.25], ["O", "4c", 0, 0.6255, 0.25], ["O", "8g", 0.1919, 0.5337, 0.25], ["O", "16h", 0.1343, 0.1873, 0.549]], "relaxed_in": "r²SCAN", "starting_structure": "a guess, made by putting other elements into another crystal's structure, with its cell estimated from like compounds, by learned potentials and a fit to DFT's volumes"}, "ground_state": {"method": "r²SCAN", "program": "dft", "energy_above_hull_meV_per_atom": 0, "magnetic_order": "none"}, "run_times": {"this_property": ["r²SCAN single point with band energies, 6 runs (24 atoms, 36 k-points): from 15 s (bands at 36 k-points) to 69 s (bands at 320 k-points) on 16 vCPUs (Intel Xeon), summing to 4.3 min.", "BoltzTraP2, band interpolation and Boltzmann transport (24 atoms, 5 bands, 390 irreducible k-points): 9 s on 4 vCPUs (AMD EPYC).", "Together these used 70 vCPU-minutes."]}}